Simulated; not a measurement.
{"title": "B dissolved in V₂AlC, between its sites and at its vacancies", "series": ["B in conducting carbides, at vacancies", "B in conducting carbides, between the sites", "Light impurities in V₂AlC, at Al vacancies", "Light impurities in V₂AlC, at C vacancies", "Light impurities in V₂AlC, at V vacancies", "Light impurities in V₂AlC, between the sites"], "method": "Plane-wave PAW DFT in VASP 6.6.1, in a neutral periodic cell of the ideal crystal, of fixed size, with no spin–orbit coupling. The supercells have no spin, though PBEsol tested the guest's main structures for a moment. The learned potentials PET-OMat-S 1.0 and PET-MAD-S 1.6 proposed structures and shaped the optimiser's steps, and give none of the values. r²SCAN relaxed them with quicker settings: a coarse 2×2×2 k-mesh, a smearing of 0.2 eV, a cutoff of 400 eV, and softer PAW datasets, some with fewer semicore shells. Those also gave the guest's force constants, by central differences with the host held still. Its final energies are single points at 500 eV, with the recommended or harder datasets, on a 5×5×5 mesh in the coarse mesh's density (Harris's energy), extrapolated from a smearing of 0.1 eV to none. For those each structure was given any symmetry that it had within 0.1 Å, and stretched to those datasets' lattice, which was relaxed at 800 eV. r²SCAN+rVV10, PBEsol and RPBE gave single points at those structures on the coarse mesh, stretched to each one's own lattice (for r²SCAN+rVV10 only to first order, by the pressure), and take r²SCAN's correction for the mesh and its force constants. Each relaxed its own gases and elements.", "search": "Each potential relaxed the guest from starts all over the crystal and within 2.8 Å of each vacancy, and shook the lowest forms. Forms with a neighbour of another element in the vacancy, and the guest at that neighbour's site, were also sought. r²SCAN screened the unlike low ones by single points, and relaxed the likeliest. A lower form can be missed, and the guest meets no other defect or guest. Twenty random cases were searched again, harder and from another seed but with the same potentials. They gave no lower interstitial, and one trap that was 0.04 eV lower. ", "definitions": "A solution energy is that of putting one guest atom in the crystal, in the lowest form found, and is positive where that costs energy. It's static unless it has the zero-point energies, of the guest and the gas alone. At a vacancy the guest may take the empty site or lie beside it, and the removed atom joins its own pure element (face-centred cubic Al; diamond; body-centred cubic V), so those energies are lower in a crystal that is poor in that element, and the sites are not for one equilibrium. A binding energy is that gained when an interstitial guest meets a vacancy that is already there. A solubility is the guests per host atom in equilibrium with 1 bar of each named gas, for an ideal gas and guests that don't meet. Above about −2 it only says how far the guest's activity must fall for the solution to be dilute, and any compound that the guest forms with the host would cap it. Values at a temperature count the guest's own harmonic vibrations and its equivalent places, but not the host's vibrations, expansion, melting or changes of phase, which can be worth a decade or two. A relaxation volume is the defect's swelling of the crystal at a fixed shape: the rise in the cell's pressure times its volume, over the bulk modulus for an even scaling of the perfect crystal. A free crystal's can differ much where the crystal is anisotropic or its atoms shift under pressure, and a small one even in sign. The strain energy is roughly what the even swelling would release, and hasn't been taken off.", "known_errors": "We found no sound measurement for this sort of guest and host, so these values are unchecked. In tests, a still finer mesh moved solution and binding energies by up to 0.07 eV (6%) in eight cases, harder datasets at 600 eV by up to 0.04 eV (1%) in six, and a self-consistent density moved five solution energies by up to 0.03 eV (1%). Seventeen metals' vacancies were within 3% of a second program's. The fine mesh's own correction can be 0.6 eV (20 to 60%), so the other methods, which borrow it, aren't wholly independent. The cell's size wasn't tested. Relaxation volumes come from the coarse mesh, and were up to 12% off for five interstitials, and probably about 20% for copper's vacancy, though one doubtful test gave 50%.", "host": {"name": "V₂AlC", "structure": "layered MAX phase", "space_group": "P6_3/mmc (194)", "r²SCAN lattice constants, Å": [2.886, 2.886, 13.117], "r²SCAN bulk modulus, under a uniform stretch with no relaxation, GPa": 218, "supercell": "128 sites, about 12 Å or more from their images", "formation energy, eV per atom": {"r²SCAN": -0.61, "r²SCAN+rVV10": -0.61, "PBEsol": -0.58, "RPBE": -0.55}, "r²SCAN mean Bader charges, e": {"V": 1.0, "Al": -0.28, "C": -1.73}}, "forms": {"as an interstitial": {"solution energy, eV": {"from α-rhombohedral B": {"static": {"r²SCAN": 1.82, "r²SCAN+rVV10": 1.8, "PBEsol": 1.81, "RPBE": 1.78}}, "from B₂H₆, leaving H₂": {"static": {"r²SCAN": 1.95, "r²SCAN+rVV10": 1.84, "PBEsol": 1.86, "RPBE": 1.92}, "with zero-point energies": {"r²SCAN": 1.59, "r²SCAN+rVV10": 1.48, "PBEsol": 1.52, "RPBE": 1.58}}}, "agreement": "r²SCAN, r²SCAN+rVV10, PBEsol and RPBE put the static solution energy from α-rhombohedral B from 1.78 to 1.82 eV, a spread of 2% of r²SCAN's value.", "log₁₀ of the solubility in this form": {"under B₂H₆ and H₂": {"100 °C": {"r²SCAN": -18.3, "r²SCAN+rVV10": -16.8, "PBEsol": -17.2, "RPBE": -18.0}, "400 °C": {"r²SCAN": -7.8, "r²SCAN+rVV10": -7.0, "PBEsol": -7.2, "RPBE": -7.7}, "800 °C": {"r²SCAN": -2.8, "r²SCAN+rVV10": -2.3, "PBEsol": -2.5, "RPBE": -2.7}}}, "r²SCAN's lowest form": {"form": "The guest lies 1.69 Å from the nearest site, which is one of Al.", "guest's nearest atoms' distances, Å": {"Al": [2.05, 2.05, 2.05], "V": [2.41, 2.41, 2.41]}, "guest's Bader charge, e": -2.64, "guest's Bader volume, Å³": 17.7, "quanta of the guest's vibrations, meV": [23, 77, 77], "relaxation volume, Å³": 2.8, "strain energy of the fixed cell, eV": 0.0, "atoms around the guest (x y z from it, Å)": "Al 0.00 2.03 0.29; Al -1.76 -1.02 0.29; Al 1.76 -1.02 0.29; V -1.41 0.81 -1.77; V 1.41 0.81 -1.77; V 0.00 -1.63 -1.77; V -1.42 0.82 2.34; V 1.42 0.82 2.34; V 0.00 -1.64 2.34; C 0.00 0.00 -2.98; Al 2.97 1.72 0.28; Al -2.97 1.72 0.28; Al 0.00 -3.43 0.28"}}, "at the Al vacancy": {"lone vacancy's formation energy, eV": {"r²SCAN": 3.03, "r²SCAN+rVV10": 3.13, "PBEsol": 2.99, "RPBE": 2.72}, "solution energy, with the making of the vacancy, eV": {"from α-rhombohedral B": {"static": {"r²SCAN": 2.24, "r²SCAN+rVV10": 2.2, "PBEsol": 2.1, "RPBE": 2.14}}, "from B₂H₆, leaving H₂": {"static": {"r²SCAN": 2.36, "r²SCAN+rVV10": 2.23, "PBEsol": 2.15, "RPBE": 2.28}, "with zero-point energies": {"r²SCAN": 1.95, "r²SCAN+rVV10": 1.82, "PBEsol": 1.75, "RPBE": 1.88}}}, "binding energy, eV": {"static": {"r²SCAN": 2.61, "r²SCAN+rVV10": 2.73, "PBEsol": 2.7, "RPBE": 2.35}, "with zero-point energies": {"r²SCAN": 2.68, "r²SCAN+rVV10": 2.79, "PBEsol": 2.76, "RPBE": 2.41}}, "agreement": "r²SCAN, r²SCAN+rVV10, PBEsol and RPBE put the static binding energy from 2.35 to 2.73 eV, a spread of 15% of r²SCAN's value.", "log₁₀ of the vacancies per host atom that would trap half of the guests": {"100 °C": {"r²SCAN": -37.3, "r²SCAN+rVV10": -38.8, "PBEsol": -38.4, "RPBE": -33.8}, "400 °C": {"r²SCAN": -21.4, "r²SCAN+rVV10": -22.3, "PBEsol": -22.0, "RPBE": -19.5}, "800 °C": {"r²SCAN": -14.1, "r²SCAN+rVV10": -14.6, "PBEsol": -14.5, "RPBE": -12.9}}, "in r²SCAN": {"form": "The guest is on a site of Al, 0.0 Å from its centre.", "guest's nearest atoms' distances, Å": {"V": [2.64, 2.64, 2.64, 2.64, 2.64, 2.64], "Al": [2.86, 2.86, 2.86, 2.86, 2.86, 2.86]}, "guest's Bader charge, e": -1.23, "guest's Bader volume, Å³": 16.2, "quanta of the guest's vibrations, meV": [12, 12, 33], "relaxation volume, Å³": -7.2, "strain energy of the fixed cell, eV": 0.02, "atoms around the guest (x y z from it, Å)": "V 1.41 0.81 -2.08; V -1.41 0.81 -2.08; V 0.00 -1.63 -2.08; V 1.41 0.81 2.08; V -1.41 0.81 2.08; V 0.00 -1.63 2.08; Al 2.86 -0.02 0.00; Al -2.86 -0.02 0.00; Al 1.41 2.49 0.00; Al -1.41 2.49 0.00; Al -1.45 -2.47 0.00; Al 1.45 -2.47 0.00"}}, "at the C vacancy": {"lone vacancy's formation energy, eV": {"r²SCAN": 2.68, "r²SCAN+rVV10": 2.71, "PBEsol": 2.65, "RPBE": 2.4}, "solution energy, with the making of the vacancy, eV": {"from α-rhombohedral B": {"static": {"r²SCAN": 0.78, "r²SCAN+rVV10": 0.79, "PBEsol": 0.81, "RPBE": 0.72}}, "from B₂H₆, leaving H₂": {"static": {"r²SCAN": 0.91, "r²SCAN+rVV10": 0.82, "PBEsol": 0.87, "RPBE": 0.86}, "with zero-point energies": {"r²SCAN": 0.6, "r²SCAN+rVV10": 0.51, "PBEsol": 0.56, "RPBE": 0.56}}}, "binding energy, eV": {"static": {"r²SCAN": 3.72, "r²SCAN+rVV10": 3.72, "PBEsol": 3.64, "RPBE": 3.45}, "with zero-point energies": {"r²SCAN": 3.68, "r²SCAN+rVV10": 3.68, "PBEsol": 3.6, "RPBE": 3.41}}, "agreement": "r²SCAN, r²SCAN+rVV10, PBEsol and RPBE put the static binding energy from 3.45 to 3.72 eV, a spread of 7% of r²SCAN's value.", "log₁₀ of the vacancies per host atom that would trap half of the guests": {"100 °C": {"r²SCAN": -49.8, "r²SCAN+rVV10": -49.8, "PBEsol": -48.7, "RPBE": -46.1}, "400 °C": {"r²SCAN": -27.5, "r²SCAN+rVV10": -27.5, "PBEsol": -26.8, "RPBE": -25.4}, "800 °C": {"r²SCAN": -17.1, "r²SCAN+rVV10": -17.1, "PBEsol": -16.7, "RPBE": -15.8}}, "in r²SCAN": {"form": "The guest is on a site of C, 0.0 Å from its centre.", "guest's nearest atoms' distances, Å": {"V": [2.05, 2.05, 2.05, 2.05, 2.05, 2.05]}, "guest's Bader charge, e": -1.4, "guest's Bader volume, Å³": 10.5, "quanta of the guest's vibrations, meV": [81, 89, 89], "relaxation volume, Å³": 1.5, "strain energy of the fixed cell, eV": 0.0, "atoms around the guest (x y z from it, Å)": "V 0.00 1.70 1.15; V 1.48 -0.85 1.15; V -1.48 -0.85 1.15; V 1.48 0.85 -1.15; V -1.48 0.85 -1.15; V 0.00 -1.70 -1.15; C 2.89 0.00 0.00; C -2.89 0.00 0.00; C 1.45 2.50 0.00; C -1.45 2.50 0.00; C -1.45 -2.50 0.00; C 1.45 -2.50 0.00"}}, "at the V vacancy": {"lone vacancy's formation energy, eV": {"r²SCAN": 3.77, "r²SCAN+rVV10": 3.87, "PBEsol": 3.97, "RPBE": 3.54}, "solution energy, with the making of the vacancy, eV": {"from α-rhombohedral B": {"static": {"r²SCAN": 3.75, "r²SCAN+rVV10": 3.79, "PBEsol": 3.58, "RPBE": 3.46}}, "from B₂H₆, leaving H₂": {"static": {"r²SCAN": 3.88, "r²SCAN+rVV10": 3.83, "PBEsol": 3.64, "RPBE": 3.6}, "with zero-point energies": {"r²SCAN": 3.54, "r²SCAN+rVV10": 3.5, "PBEsol": 3.32, "RPBE": 3.28}}}, "binding energy, eV": {"static": {"r²SCAN": 1.84, "r²SCAN+rVV10": 1.88, "PBEsol": 2.19, "RPBE": 1.87}, "with zero-point energies": {"r²SCAN": 1.82, "r²SCAN+rVV10": 1.86, "PBEsol": 2.17, "RPBE": 1.84}}, "agreement": "r²SCAN, r²SCAN+rVV10, PBEsol and RPBE put the static binding energy from 1.84 to 2.19 eV, a spread of 19% of r²SCAN's value.", "log₁₀ of the vacancies per host atom that would trap half of the guests": {"100 °C": {"r²SCAN": -24.7, "r²SCAN+rVV10": -25.2, "PBEsol": -29.4, "RPBE": -25.0}, "400 °C": {"r²SCAN": -13.6, "r²SCAN+rVV10": -13.9, "PBEsol": -16.3, "RPBE": -13.8}, "800 °C": {"r²SCAN": -8.5, "r²SCAN+rVV10": -8.7, "PBEsol": -10.2, "RPBE": -8.6}}, "in r²SCAN": {"form": "The guest lies 0.85 Å from the nearest site, which is one of V. Site with no atom of its own within 0.7 Å: V (0.8 Å from the guest).", "guest's nearest atoms' distances, Å": {"C": [1.61, 1.61, 1.61]}, "guest's Bader charge, e": 1.64, "guest's Bader volume, Å³": 3.8, "quanta of the guest's vibrations, meV": [56, 82, 82], "relaxation volume, Å³": -1.0, "strain energy of the fixed cell, eV": 0.0, "atoms around the guest (x y z from it, Å)": "C 0.00 -1.59 -0.25; C -1.38 0.80 -0.25; C 1.38 0.80 -0.25; V -1.47 -0.85 -1.46; V 1.47 -0.85 -1.46; V 0.00 1.70 -1.46; V 2.87 0.00 0.85; V -2.87 0.00 0.85; V 1.44 2.49 0.85; V -1.44 2.49 0.85; V -1.43 -2.49 0.85; V 1.43 -2.49 0.85; C -2.88 -1.67 -0.28; C 2.88 -1.67 -0.28; C 0.00 3.33 -0.28; Al -1.43 -0.82 3.00; Al 1.43 -0.82 3.00; Al 0.00 1.65 3.00"}}}, "run_times": ["a perfect crystal, relaxed in r²SCAN in VASP, 6 runs (1 to 12 atoms): 50 to 618 s each on 32 vCPUs (AMD EPYC, Intel Xeon).", "a perfect crystal, relaxed in PBEsol in VASP, 5 runs (1 to 12 atoms): 27 to 374 s each on 32 vCPUs (AMD EPYC, Intel Xeon).", "a perfect crystal, relaxed in RPBE in VASP, 5 runs (1 to 12 atoms): 27 to 439 s each on 32 vCPUs (AMD EPYC, Intel Xeon).", "a perfect crystal, relaxed in r²SCAN+rVV10 in VASP, 5 runs (1 to 12 atoms): 52 to 919 s each on 32 vCPUs (AMD EPYC, Intel Xeon).", "a reference gas, relaxed in r²SCAN in VASP, with its vibrations, 2 runs (2 to 8 atoms): 197 to 926 s each on 16 vCPUs (AMD EPYC).", "a reference gas, relaxed in PBEsol in VASP, with its vibrations, 2 runs (2 to 8 atoms): 195 to 347 s each on 16 vCPUs (AMD EPYC).", "a reference gas, relaxed in RPBE in VASP, with its vibrations, 2 runs (2 to 8 atoms): 90 to 338 s each on 16 vCPUs (AMD EPYC).", "a reference gas, relaxed in r²SCAN+rVV10 in VASP, with its vibrations, 2 runs (2 to 8 atoms): 550 to 2,376 s each on 16 vCPUs (AMD EPYC).", "single points in r²SCAN and r²SCAN+rVV10 in VASP, with Bader charges by critic2, and r²SCAN's levels on the fine mesh, 10 runs (127 to 129 atoms): 2,729 to 8,439 s each on 32 vCPUs (AMD EPYC, Intel Xeon).", "a PBEsol single point in VASP, on the coarse mesh, 10 runs (127 to 129 atoms): 774 to 1,666 s each on 16 vCPUs (AMD EPYC, Intel Xeon).", "a RPBE single point in VASP, on the coarse mesh, 10 runs (127 to 129 atoms): 1,185 to 2,997 s each on 16 vCPUs (AMD EPYC, Intel Xeon).", "a search for forms and paths with the learned potential PET-OMat-S 1.0, which only proposes structures (129 atoms): 919 s on 8 vCPUs (AMD EPYC).", "a search for forms and paths with the learned potential PET-MAD-S 1.6, which only proposes structures (129 atoms): 1,663 s on 8 vCPUs (Intel Xeon).", "the choice of the next runs, with any further paths from the learned potential PET-OMat-S 1.0, 4 runs: 2 to 3 s each on 4 vCPUs (AMD EPYC).", "a r²SCAN single point in VASP, to screen a proposed structure, 33 runs (127 to 129 atoms): 727 to 2,526 s each on 16 vCPUs (AMD EPYC, Intel Xeon).", "a r²SCAN relaxation in VASP, with the guest's force constants, 8 runs (128 to 129 atoms): 2,332 to 6,438 s each on 32 vCPUs (AMD EPYC, Intel Xeon).", "a r²SCAN search for a saddle in VASP, with the guest's force constants and a descent to its ends, 2 runs (129 atoms): 5,316 to 6,873 s each on 32 vCPUs (AMD EPYC).", "PBEsol single points in VASP, with and without spin, 5 runs (128 to 129 atoms): 1,851 to 2,887 s each on 16 vCPUs (AMD EPYC, Intel Xeon).", "a search for single sites' forms with the learned potential PET-MAD-S 1.6, which only proposes structures, 3 runs (127 atoms): 239 to 484 s each on 4 vCPUs (AMD EPYC).", "a search for single sites' forms with the learned potential PET-OMat-S 1.0, which only proposes structures, 6 runs (127 atoms): 14 to 316 s each on 4 vCPUs (AMD EPYC, Intel Xeon).", "a r²SCAN relaxation in VASP, 3 runs (127 atoms): 2,004 to 2,276 s each on 32 vCPUs (AMD EPYC).", "a search for the guest's forms at a vacancy with the learned potential PET-OMat-S 1.0, which only proposes structures, 6 runs (128 atoms): 138 to 246 s each on 8 vCPUs (AMD EPYC, Intel Xeon).", "a search for the guest's forms at a vacancy with the learned potential PET-MAD-S 1.6, which only proposes structures, 3 runs (128 atoms): 156 to 201 s each on 8 vCPUs (Intel Xeon)."]}